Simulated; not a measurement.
{"material": "Pn-3m SiC₂N₄(110) on Pnma Ca₃SiO(100)", "family": "junctions of semiconductors and insulators", "design": {"substrate": "Ca3SiO", "film": "SiC2N4", "fit": 1}, "method": "One abrupt interface between two stoichiometric slabs in vacuum, at 0 K, with the film strained to the substrate. Each crystal was relaxed beforehand in r²SCAN+rVV10 in VASP. The learned potential PET-MAD ranked its faces and endings, and with D3 chose the arrangement, and but for a ferromagnet set the film's thinning and inner displacements and each slab's far face, which DFT holds as they are. r²SCAN+rVV10 in our DFT code (PAW, 480 eV, dipole correction) relaxed up to 6 Å on each side of the interface, and the same atoms of each slab alone, for up to three pairs of endings. The values are those of the pair with the highest work of separation less what its two cuts cost in the potential. Band edges are those of the unstrained bulk crystals in HSE06, plus any spin–orbit shift from r²SCAN in VASP, lined up by the atoms' potentials in each slab's middle, and followed to the interface along any field there.", "check_against_measurements": {"summary": "The valence offsets were compared with published measurements on 103 pairs, whatever face was measured, and the conduction offsets on 40, many of them derived from measured gaps. They were 0.91 and 0.93 eV off (root mean square). Half of the valence offsets were within 0.38 eV, but 19 missed by over 1 eV, and the worst by 3.9 eV. Sorted afterwards, those with a face that is said to be made neutral by a partly filled plane, or with a warning of a field, did no better than predicting no change, and those with a gap of over 6 eV were about 1.2 eV off. The work and the dipole are unchecked. About a fifth of the library was added after this comparison: most of its magnets, ordered alloys and semimetals, every crystal of over 24 atoms, and those with Pr, Nd or a noble gas.", "properties": {"valence offset": {"bar": "missed, with a mean error in a change of 0.92 eV, against a bar of 0.35 and 1.76 for predicting no change", "least_change_taken_as_resolved": "0.95 eV"}, "conduction offset": {"bar": "missed, with a mean error in a change of 0.70 eV, against a bar of 0.35 and 1.42 for predicting no change", "least_change_taken_as_resolved": "0.95 eV"}}}, "warnings": ["Nothing tests whether the two crystals would react, or whether this interface could be grown. Other faces, endings or oxygen contents can give very different values."], "caution": "Some of these results are doubtful; see the notes after them.", "substrate": {"formula": "Ca3SiO", "space_group": "Pnma", "lattice_lengths_A": [6.632, 9.374, 6.652], "face": "(100)", "cells_in_the_ending": 1, "outer_planes_before_relaxing": "Ca₂, Ca₂Si₂O₂ at 1.6 Å", "hse06_gap_eV": 0.55, "spin_orbit_coupling_included": false, "bare_ionisation_energy_eV": 1.94, "bare_electron_affinity_eV": 1.39}, "film": {"formula": "SiC2N4", "space_group": "Pn-3m", "lattice_lengths_A": [6.639, 6.639, 6.639], "face": "(110)", "cells_in_the_ending": 1, "outer_planes_before_relaxing": "N, C at 1.0 Å, N at 2.0 Å", "hse06_gap_eV": 5.56, "spin_orbit_coupling_included": false, "bare_ionisation_energy_eV": 7.23, "bare_electron_affinity_eV": 1.67}, "fit": "1 cell of SiC₂N₄(110) on 1 of Ca₃SiO(100), with [001] along [001], in 62.4 Å² and 126 atoms; the film is strained by +0.2% and −0.2% in the plane and +0.5% along its normal", "values": {"valence_offset_eV": -3.06, "conduction_offset_eV": 1.95, "work_of_separation_J_per_m2": 1.04, "shortest_distance_across_A": 2.45, "interface_dipole_eV": 2.22, "alignment": "straddling (type I), with the lower conduction edge in Ca₃SiO and the higher valence edge in Ca₃SiO"}, "standard_errors": {"work_of_separation_J_per_m2": 0.01, "valence_offset_eV": 0.22, "conduction_offset_eV": 0.22, "interface_dipole_eV": 0.17, "shortest_distance_across_A": 0.02}, "definitions": {"valence_offset_eV": "The film's valence edge less the substrate's.", "conduction_offset_eV": "The film's conduction edge less the substrate's.", "work_of_separation_J_per_m2": "The energy to part the interface into two relaxed slabs, with the film still strained.", "shortest_distance_across_A": "The shortest distance between an atom of the substrate and one of the film.", "interface_dipole_eV": "How far joining raises the film's levels against the substrate's, from where a common vacuum level puts them.", "standard_errors": "Rough allowances for tied endings, a field in a slab or charge in r²SCAN's bands. They aren't statistical, and leave out the method's own error."}, "search": ["the learned potential PET-MAD, with D3's dispersion, relaxed 48 placings of 3 pairs of endings, and has a work of separation of 1.17 J/m² for this one", "Ca₃SiO ends, before relaxing and in one cell of its face, in Ca₂, Ca₂Si₂O₂ at 1.6 Å", "SiC₂N₄ ends, before relaxing and in one cell of its face, in N, C at 1.0 Å, N at 2.0 Å"], "other_endings": ["in the same DFT with Ca₃SiO ending in Ca₂, Ca₂Si₂O₂ at 1.7 Å, which ranks 0.01 J/m² behind: valence offset −3.47 eV, conduction offset +1.54 eV, dipole +1.88 eV and work of separation 1.07 J/m²", "in the same DFT with Ca₃SiO ending in Ca₂, Ca₂Si₂O₂ at 1.7 Å, which ranks 0.02 J/m² behind: valence offset −3.03 eV, conduction offset +1.98 eV, dipole +2.25 eV and work of separation 1.06 J/m²", "another pair of endings ties with the first, in this ranking or in the potential's alone, so its values could have come first"], "bonding": "shortest distance across 2.45 Å (N–Ca, the film's atom first); contacts within 1.17 times their covalent radii and 0.7 Å of both atoms' shortest: N–Ca 8.0 per nm² at 2.45–2.56 Å, C–Ca 3.2 per nm² at 2.87–2.93 Å, Si–Ca 1.6 per nm² at 3.05 Å", "structure": {"cell_A": [[6.652, 0.0, 0.0], [0.0, 9.374, 0.0], [0.0, 0.0, 56.0]], "symbols": "Ca Ca Si Ca O O Ca Si Ca Ca Ca Ca Si Ca O O Ca Si Ca Ca Ca Ca Si Ca O O Ca Si Ca Ca Ca Ca Si Ca O O Ca Si Ca Ca Ca Ca Si Ca O O Ca Si Ca Ca Ca Ca Si Ca O O Ca Si Ca Ca Ca Ca Si Ca O O Ca Si Ca Ca N C N Si Si C C N N N N N N C C N N Si Si C C N N N N N N C C N N Si Si C C N N N N N N C C N N Si Si C C N N N N N C N", "substrate_atoms": 70, "positions_from_the_learned_potential_A": [[5.48, 0.03, 7.06], [5.48, 4.66, 7.06], [6.5, 7.04, 8.44], [3.09, 2.35, 8.19], [3.5, 4.66, 8.26], [3.5, 0.02, 8.26], [3.34, 7.03, 8.3], [6.56, 2.34, 8.5], [1.52, 9.28, 9.71], [1.51, 4.78, 9.71], [4.82, 0.14, 10.14], [4.82, 4.54, 10.14], [3.28, 7.03, 11.58], [0.23, 2.34, 11.62], [6.65, 4.68, 11.62], [6.65, 0.0, 11.62], [6.48, 7.03, 11.59], [3.29, 2.34, 11.66], [1.71, 9.22, 13.2], [1.71, 4.84, 13.2], [5.03, 0.16, 13.29], [5.03, 4.53, 13.29], [0.0, 7.03, 14.89], [3.11, 2.34, 14.9], [3.33, 4.69, 14.9], [3.33, 0.0, 14.9], [3.54, 7.03, 14.9], [6.65, 2.34, 14.92], [1.62, 9.22, 16.52], [1.62, 4.84, 16.52], [4.95, 0.16, 16.6], [4.95, 4.53, 16.6], [3.32, 7.03, 18.2], [0.22, 2.34, 18.21], [0.0, 4.69, 18.22], [0.0, 0.0, 18.22], [6.43, 7.03, 18.22], [3.33, 2.34, 18.23], [1.71, 9.22, 19.83], [1.71, 4.84, 19.83], [5.03, 0.16, 19.92], [5.03, 4.53, 19.92], [0.0, 7.03, 21.52], [3.11, 2.34, 21.53], [3.33, 4.69, 21.53], [3.33, 0.0, 21.53], [3.54, 7.03, 21.54], [6.65, 2.34, 21.55], [1.62, 9.22, 23.15], [1.62, 4.84, 23.15], [4.95, 0.16, 23.24], [4.95, 4.53, 23.24], [3.33, 7.04, 24.69], [0.16, 2.34, 24.83], [0.01, 4.67, 24.78], [0.01, 0.02, 24.78], [6.44, 7.04, 24.86], [3.36, 2.34, 24.74], [1.85, 9.35, 26.41], [1.87, 4.72, 26.37], [5.17, 0.19, 26.8], [5.2, 4.5, 26.78], [0.11, 7.02, 27.77], [3.36, 2.37, 28.66], [3.3, 4.69, 28.1], [3.27, 0.01, 28.18], [3.71, 7.02, 28.21], [0.26, 2.33, 27.98], [1.37, 8.95, 29.64], [1.46, 5.01, 29.58], [3.74, 3.45, 48.94], [4.16, 3.51, 47.84], [4.52, 3.58, 46.62], [5.68, 3.55, 45.51], [1.87, 8.25, 45.02], [0.48, 1.05, 45.68], [0.88, 5.76, 45.35], [0.84, 9.23, 45.82], [0.09, 2.17, 45.55], [1.73, 6.64, 45.09], [0.16, 4.86, 45.55], [3.07, 8.93, 44.11], [5.11, 3.6, 43.91], [3.83, 8.38, 43.3], [4.14, 3.4, 43.21], [4.56, 7.9, 42.5], [3.18, 3.22, 42.5], [5.52, 7.9, 41.13], [2.23, 3.21, 41.13], [0.56, 5.56, 41.13], [0.54, 0.87, 41.13], [1.35, 4.66, 41.13], [6.41, 6.46, 41.13], [1.35, 1.76, 41.12], [6.4, 9.35, 41.13], [3.18, 3.22, 39.75], [4.57, 7.91, 39.75], [3.87, 3.21, 38.77], [3.88, 7.91, 38.77], [4.56, 3.21, 37.78], [3.18, 7.9, 37.79], [5.52, 3.21, 36.41], [2.23, 7.9, 36.41], [0.56, 0.88, 36.41], [0.54, 5.56, 36.41], [1.35, 9.35, 36.41], [6.41, 1.78, 36.41], [1.35, 6.45, 36.4], [6.4, 4.66, 36.42], [3.24, 7.92, 35.03], [4.58, 3.16, 35.0], [4.32, 8.2, 34.61], [3.92, 3.45, 34.05], [5.42, 8.48, 34.15], [3.24, 3.76, 33.09], [6.02, 7.86, 32.69], [2.24, 3.13, 31.85], [0.62, 5.42, 32.44], [0.85, 0.74, 32.35], [0.95, 4.4, 31.86], [0.26, 6.44, 32.97], [1.35, 1.79, 32.64], [0.4, 9.03, 31.96], [4.78, 7.5, 31.61], [3.73, 7.23, 31.07], [2.72, 7.0, 30.43]], "relaxed_positions_A": [[5.48, 0.03, 7.06], [5.48, 4.66, 7.06], [6.5, 7.04, 8.44], [3.09, 2.35, 8.19], [3.5, 4.66, 8.26], [3.5, 0.02, 8.26], [3.34, 7.03, 8.3], [6.56, 2.34, 8.5], [1.52, 9.28, 9.71], [1.51, 4.78, 9.71], [4.82, 0.14, 10.14], [4.82, 4.54, 10.14], [3.28, 7.03, 11.58], [0.23, 2.34, 11.62], [6.65, 4.68, 11.62], [6.65, 0.0, 11.62], [6.48, 7.03, 11.59], [3.29, 2.34, 11.66], [1.71, 9.22, 13.2], [1.71, 4.84, 13.2], [5.03, 0.16, 13.29], [5.03, 4.53, 13.29], [0.0, 7.03, 14.89], [3.11, 2.34, 14.9], [3.33, 4.69, 14.9], [3.33, 0.0, 14.9], [3.54, 7.03, 14.9], [6.65, 2.34, 14.92], [1.62, 9.22, 16.52], [1.62, 4.84, 16.52], [4.95, 0.16, 16.6], [4.95, 4.53, 16.6], [3.32, 7.03, 18.2], [0.22, 2.34, 18.21], [0.0, 4.69, 18.22], [0.0, 0.0, 18.22], [6.43, 7.03, 18.22], [3.33, 2.34, 18.23], [1.71, 9.22, 19.83], [1.71, 4.84, 19.83], [5.03, 0.16, 19.92], [5.03, 4.53, 19.92], [0.0, 7.03, 21.52], [3.11, 2.34, 21.53], [3.33, 4.69, 21.53], [3.33, 0.0, 21.53], [3.54, 7.03, 21.54], [6.65, 2.34, 21.55], [1.62, 9.22, 23.15], [1.62, 4.84, 23.15], [4.95, 0.16, 23.24], [4.95, 4.53, 23.24], [3.34, 7.04, 24.72], [0.16, 2.34, 24.81], [0.01, 4.67, 24.79], [0.01, 0.02, 24.8], [6.47, 7.04, 24.84], [3.35, 2.34, 24.76], [1.85, 9.35, 26.41], [1.86, 4.72, 26.37], [5.16, 0.16, 26.76], [5.18, 4.54, 26.74], [0.16, 7.03, 27.76], [3.38, 2.38, 28.62], [3.31, 4.7, 28.1], [3.28, 0.0, 28.19], [3.71, 7.03, 28.21], [0.32, 2.34, 27.94], [1.38, 8.99, 29.61], [1.45, 5.0, 29.55], [3.77, 3.58, 49.01], [4.18, 3.64, 47.91], [4.54, 3.71, 46.69], [5.7, 3.69, 45.58], [1.89, 8.38, 45.09], [0.5, 1.18, 45.75], [0.9, 5.89, 45.42], [0.86, 9.36, 45.89], [0.11, 2.3, 45.62], [1.75, 6.77, 45.15], [0.18, 5.0, 45.61], [3.09, 9.07, 44.18], [5.14, 3.73, 43.97], [3.85, 8.51, 43.37], [4.17, 3.53, 43.28], [4.58, 8.03, 42.57], [3.2, 3.35, 42.57], [5.54, 8.04, 41.2], [2.25, 3.35, 41.2], [0.58, 5.7, 41.2], [0.56, 1.01, 41.19], [1.37, 4.79, 41.2], [6.43, 6.6, 41.2], [1.37, 1.9, 41.19], [6.42, 9.48, 41.2], [3.21, 3.36, 39.82], [4.59, 8.04, 39.82], [3.9, 3.35, 38.84], [3.9, 8.04, 38.84], [4.58, 3.35, 37.85], [3.2, 8.04, 37.85], [5.54, 3.35, 36.48], [2.25, 8.03, 36.48], [0.58, 1.01, 36.48], [0.56, 5.7, 36.48], [1.37, 9.48, 36.48], [6.43, 1.91, 36.48], [1.37, 6.58, 36.47], [6.42, 4.8, 36.48], [3.25, 8.05, 35.12], [4.6, 3.32, 35.1], [4.35, 8.2, 34.66], [3.95, 3.49, 34.1], [5.45, 8.36, 34.17], [3.32, 3.68, 33.09], [6.03, 7.8, 32.67], [2.34, 3.11, 31.78], [0.63, 5.33, 32.43], [0.96, 0.66, 32.31], [0.99, 4.3, 31.9], [0.25, 6.36, 32.93], [1.56, 1.67, 32.48], [0.41, 8.97, 31.98], [4.77, 7.53, 31.61], [3.71, 7.24, 31.07], [2.7, 6.99, 30.45]], "largest_force_eV_per_A": 0.041}, "notes_on_the_results": {"known_limit": "An outer plane is only partly filled on SiC₂N₄(110) (which keeps N of a plane of N₂) and Ca₃SiO(100) (which keeps Ca₂ of a plane of Ca₄). Such a face's bare levels may be far from a real surface's, and so may the line-up where the crystals hardly bond. The comparison with measurements didn't count these among its partly filled polar planes. Where a line on other endings gives only their values, their warnings weren't printed. Such an ending may have a field, charge in its bands, next to no gap or rearranged atoms, as about half of those in a test of junctions did.", "warnings": ["The slab of SiC₂N₄ carries a field, by which its levels are put 0.51 eV higher at the interface than in its middle. The values are less sure for that.", "Alone, the slab of SiC₂N₄ has states deep in its gap, as a face that isn't fully reconstructed does. Its bare levels, the dipole and the work may therefore be far from a real surface's.", "The joined cell has next to no gap in r²SCAN, so the offsets depend on how the states there are filled.", "The interface has rearranged, moving an atom of N in SiC₂N₄ by 2.3 Å. The work includes that, and another search could end elsewhere."]}, "run_times": ["structure search with the learned potential PET-MAD and D3 (126 atoms): 709 s on 16 vCPUs (AMD EPYC).", "r²SCAN+rVV10 potentials and edges of a bulk crystal in our DFT code, 2 runs (14 to 20 atoms): 5 to 6 s each on 16 vCPUs (AMD EPYC).", "HSE06 band edges of a bulk crystal in our DFT code (20 atoms): 9 s on 60 vCPUs (AMD EPYC).", "HSE06 band edges of a bulk crystal in our DFT code (14 atoms): 7 s on 16 vCPUs (AMD EPYC).", "r²SCAN+rVV10 relaxation of a slab in our DFT code, 4 runs (56 to 126 atoms): 153 to 1,916 s each on 16 vCPUs (AMD EPYC, Intel Xeon).", "r²SCAN+rVV10 single point of a slab in our DFT code, 4 runs (56 to 126 atoms): 13 to 153 s each on 16 vCPUs (AMD EPYC).", "r²SCAN+rVV10 relaxation of a slab in our DFT code, 3 runs (70 atoms): 200 to 295 s each on 16 vCPUs (AMD EPYC, Intel Xeon).", "r²SCAN+rVV10 single point of a slab in our DFT code, 3 runs (70 atoms): 85 to 258 s each on 16 vCPUs (AMD EPYC, Intel Xeon)."]}